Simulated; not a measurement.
{"material": "F-43m BeS(111)B on P2₁/m V₂O₅(001)", "family": "junctions of semiconductors and insulators", "design": {"substrate": "V2O5", "film": "BeS", "fit": 1}, "method": "One abrupt interface between two stoichiometric slabs in vacuum, at 0 K, with the film strained to the substrate. Indices are on the axes of each space group's standard setting. Each crystal was relaxed beforehand in r²SCAN+rVV10 in VASP. The learned potential PET-MAD ranked its faces and endings, and with D3 chose the arrangement, and but for magnetic metals and some other magnets set the film's thinning and inner displacements and each slab's far face, which DFT holds as they are. r²SCAN+rVV10 in our DFT code (PAW, 480 eV, dipole correction) relaxed up to 6 Å on each side of the interface, and the same atoms of each slab alone, for up to three pairs of endings. The values are those of the pair with the highest work of separation less the cost of its two cuts, which is the potential's less what the bare slabs gain in DFT. Band edges are those of the unstrained bulk crystals in HSE06, plus any spin–orbit shift from r²SCAN in VASP, lined up by the atoms' potentials in each slab's middle, and followed to the interface along any field there.", "check_against_measurements": {"summary": "The valence offsets were compared with published measurements on 103 pairs, whatever face was measured, and the conduction offsets on 40, many of them derived from measured gaps. They were 0.91 and 0.93 eV off (root mean square). Half of the valence offsets were within 0.38 eV, but 19 missed by over 1 eV, and the worst by 3.9 eV. Sorted afterwards, those with a face that is said to be made neutral by a partly filled plane, or with a warning of a field, did no better than predicting no change, and those with a gap of over 6 eV were about 1.2 eV off. The work and the dipole are unchecked. About a fifth of the library was added after this comparison: most of its magnets, ordered alloys and semimetals, every crystal of over 24 atoms, and those with Pr, Nd or a noble gas.", "properties": {"valence offset": {"bar": "missed, with a mean error in a change of 0.92 eV, against a bar of 0.35 and 1.76 for predicting no change", "least_change_taken_as_resolved": "0.95 eV"}, "conduction offset": {"bar": "missed, with a mean error in a change of 0.70 eV, against a bar of 0.35 and 1.42 for predicting no change", "least_change_taken_as_resolved": "0.95 eV"}}}, "known_limit": "Our DFT code often warns that a k-mesh, which is shifted off Γ, lacks the crystal's symmetry. For 107 bulk crystals with that warning, the HSE06 gaps were within 0.1 eV of VASP's. Its effect on the slabs is untested.", "warnings": ["Nothing tests how far the two crystals would react in time, or whether this interface could be grown. Other faces, endings or oxygen contents can give very different values."], "caution": "Some of these results are doubtful; see the notes after them.", "substrate": {"formula": "V2O5", "space_group": "P2_1/m", "lattice_lengths_A": [6.248, 3.549, 6.996], "face": "(001)", "cells_in_the_ending": 1, "outer_planes_before_relaxing": "O, VO at 1.5 Å, O₂ at 2.2 Å, V at 2.8 Å", "on_the_relaxed_bare_face": "each element's outermost atom lies at a depth of 0.0 Å for O and 1.5 Å for V", "hse06_gap_eV": 2.83, "r2scan_rvv10_gap_without_spin_orbit_coupling_eV": 1.75, "spin_orbit_coupling_included": false, "bare_ionisation_energy_eV": 9.77, "bare_electron_affinity_eV": 6.94}, "film": {"formula": "BeS", "space_group": "F-43m", "lattice_lengths_A": [4.865, 4.865, 4.865], "face": "(111)B", "cells_in_the_ending": 4, "outer_planes_before_relaxing": "Be, S₄ at 2.1 Å, Be₄ at 2.8 Å", "on_the_relaxed_bare_face": "each element's outermost atom lies at a depth of 0.0 Å for Be and 0.4 Å for S", "note": "The lattice lengths are the unstrained crystal's, and the bare levels the strained film's.", "hse06_gap_eV": 4.08, "r2scan_rvv10_gap_without_spin_orbit_coupling_eV": 3.53, "spin_orbit_coupling_included": false, "bare_ionisation_energy_eV": 7.26, "bare_electron_affinity_eV": 3.18}, "fit": "4 cells of BeS(111)B on 2 of V₂O₅(001), with [1-10] along [010], in 44.4 Å² and 148 atoms; the film is strained by +4.9% and +3.2% in the plane and −1.4% along its normal", "values": {"valence_offset_eV": 1.75, "conduction_offset_eV": 3.0, "work_of_separation_J_per_m2": 0.59, "shortest_distance_across_A": 1.55, "interface_dipole_eV": -0.76, "alignment": "staggered (type II), with the lower conduction edge in V₂O₅ and the higher valence edge in BeS"}, "standard_errors": {"valence_offset_eV": 0.06, "conduction_offset_eV": 0.06, "interface_dipole_eV": 0.06}, "definitions": {"valence_offset_eV": "The film's valence edge less the substrate's.", "conduction_offset_eV": "The film's conduction edge less the substrate's.", "work_of_separation_J_per_m2": "The energy to part the interface into two relaxed slabs, with the film still strained.", "shortest_distance_across_A": "The shortest distance between an atom of the substrate and one of the film.", "interface_dipole_eV": "How far joining raises the film's levels against the substrate's, from where a common vacuum level puts them.", "standard_errors": "Rough allowances for tied endings, a field in a slab, charge in r²SCAN's bands or a semimetal's gap on the k-mesh. They aren't statistical, and leave out the method's own error."}, "search": ["the learned potential PET-MAD, with D3's dispersion, relaxed 32 placings of 2 pairs of endings, and has a work of separation of 0.77 J/m² for this one", "V₂O₅ ends, before relaxing and in one cell of its face, in O, VO at 1.5 Å, O₂ at 2.2 Å, V at 2.8 Å", "BeS(111)B is made neutral by a partly filled outer plane, and ends, before relaxing and in 4 cells of its face, in Be, S₄ at 2.1 Å, Be₄ at 2.8 Å"], "other_endings": ["in the same DFT with BeS ending in S₃, Be₄ at 0.7 Å, S₄ at 2.8 Å, which ranks 0.77 J/m² behind: valence offset +1.67 eV, conduction offset +2.92 eV, dipole −0.02 eV and work of separation 0.28 J/m², with a bare ionisation energy of 8.08 eV for BeS and Be–O nearest across (its joined cell's furthest atom, of O, moved 0.96 Å; less sure, for a field in a slab, next to no gap in the joined cell and states deep in a bare slab's gap)"], "bonding": "shortest distance across 1.55 Å (Be–O, the film's atom first); contacts within 1.17 times their covalent radii and 0.7 Å of both atoms' shortest: Be–O 2.3 per nm² at 1.55 Å", "structure": {"cell_A": [[-7.098, 0.0, 0.0], [-3.549, -6.248, 0.0], [0.0, 0.0, 57.6]], "symbols": "O O V O O V O O V O O V O O O O V O O V O O V O O V O O O O V O O V O O V O O V O O O O V O O V O O V O O V O O O O V O O V O O V O O V O O O O V O O V O O V O O V O O Be Be Be S S S S Be Be Be Be S S S S Be Be Be Be S S S S Be Be Be Be S S S S Be Be Be Be S S S S Be Be Be Be S S S S Be Be Be Be S S S S Be Be Be Be S S S S Be", "substrate_atoms": 84, "positions_from_the_learned_potential_A": [[-4.43, -4.37, 7.3], [-4.44, -0.36, 8.68], [-4.43, -4.76, 8.8], [-6.21, -4.74, 9.41], [-4.44, -2.87, 9.54], [-4.44, -1.34, 10.1], [-6.21, -1.04, 10.56], [-4.44, -5.43, 11.04], [-6.21, -5.11, 11.49], [-6.21, -3.58, 12.02], [-4.44, -1.72, 12.19], [-6.21, -1.68, 12.79], [-6.21, -6.1, 12.92], [-4.44, -4.3, 14.29], [-6.21, -2.1, 14.3], [-4.44, -0.3, 15.67], [-4.44, -4.69, 15.82], [-6.21, -4.69, 16.42], [-4.44, -2.82, 16.57], [-4.44, -1.27, 17.1], [-6.21, -0.96, 17.57], [-4.44, -5.4, 18.02], [-6.21, -5.09, 18.49], [-6.21, -3.54, 19.02], [-4.44, -1.67, 19.17], [-6.21, -1.67, 19.77], [-6.21, -6.06, 19.92], [-4.44, -4.26, 21.29], [-6.21, -2.06, 21.3], [-4.42, -0.22, 22.7], [-4.43, -4.63, 22.8], [-6.22, -4.6, 23.43], [-4.44, -2.74, 23.56], [-4.45, -1.22, 24.1], [-6.22, -0.9, 24.55], [-4.45, -5.27, 25.06], [-6.22, -4.92, 25.42], [-6.22, -3.43, 26.02], [-4.44, -1.56, 26.17], [-6.24, -1.5, 26.79], [-6.22, -5.94, 26.91], [-6.24, -1.95, 28.28], [-7.98, -4.37, 7.3], [-0.89, -0.36, 8.68], [-7.98, -4.76, 8.8], [-9.76, -4.74, 9.41], [-7.99, -2.87, 9.54], [-0.89, -1.34, 10.1], [-2.66, -1.04, 10.56], [-7.99, -5.43, 11.04], [-9.76, -5.11, 11.49], [-2.66, -3.58, 12.02], [-7.99, -1.72, 12.19], [-2.66, -1.68, 12.79], [-9.76, -6.1, 12.92], [-7.99, -4.3, 14.29], [-2.66, -2.1, 14.3], [-0.89, -0.3, 15.67], [-7.99, -4.69, 15.82], [-9.76, -4.69, 16.42], [-7.99, -2.82, 16.57], [-0.89, -1.27, 17.1], [-2.66, -0.96, 17.57], [-7.99, -5.4, 18.02], [-9.76, -5.09, 18.49], [-2.66, -3.54, 19.02], [-7.99, -1.67, 19.17], [-2.66, -1.67, 19.77], [-9.76, -6.06, 19.92], [-7.99, -4.26, 21.29], [-2.66, -2.06, 21.3], [-0.92, -0.22, 22.7], [-8.0, -4.63, 22.8], [-2.67, -4.62, 23.41], [-8.0, -2.74, 23.56], [-0.89, -1.22, 24.1], [-2.67, -0.92, 24.61], [-7.99, -5.27, 25.06], [-9.77, -4.95, 25.47], [-2.67, -3.44, 26.02], [-0.91, -1.56, 26.17], [-2.69, -1.43, 26.72], [-9.77, -5.93, 26.93], [-2.69, -1.94, 28.28], [-2.59, -1.98, 50.3], [-6.35, -1.98, 50.3], [-4.47, -5.3, 50.3], [-9.77, -6.21, 50.23], [-6.27, -6.21, 50.23], [-8.02, -3.1, 50.23], [-4.47, -3.09, 50.21], [-6.24, -6.23, 48.13], [-9.79, -6.23, 48.13], [-4.47, -3.1, 48.06], [-8.02, -3.11, 48.13], [-2.69, -4.15, 47.44], [-6.24, -4.15, 47.44], [-0.92, -1.03, 47.42], [-4.47, -1.03, 47.44], [-6.24, -4.16, 45.34], [-2.69, -4.16, 45.34], [-4.47, -1.04, 45.34], [-0.92, -1.04, 45.34], [-2.69, -2.08, 44.67], [-6.24, -2.08, 44.67], [-4.47, -5.21, 44.67], [-8.02, -5.21, 44.67], [-6.24, -2.08, 42.57], [-2.69, -2.08, 42.57], [-8.02, -5.2, 42.57], [-4.47, -5.2, 42.57], [-2.69, -0.0, 41.9], [-6.24, -0.0, 41.9], [-4.47, -3.13, 41.9], [-8.02, -3.13, 41.9], [-9.79, -6.25, 39.8], [-6.24, -6.25, 39.8], [-8.02, -3.12, 39.8], [-4.47, -3.12, 39.8], [-6.24, -4.17, 39.13], [-2.69, -4.17, 39.13], [-4.47, -1.04, 39.13], [-0.92, -1.04, 39.13], [-2.69, -4.16, 37.03], [-6.24, -4.16, 37.03], [-0.92, -1.04, 37.03], [-4.47, -1.04, 37.03], [-6.24, -2.08, 36.36], [-2.69, -2.08, 36.36], [-8.02, -5.21, 36.36], [-4.47, -5.21, 36.36], [-2.69, -2.1, 34.25], [-6.24, -2.09, 34.23], [-4.46, -5.22, 34.23], [-8.02, -5.22, 34.23], [-6.24, -0.01, 33.49], [-2.69, -0.02, 33.65], [-8.02, -3.14, 33.64], [-4.47, -3.14, 33.64], [-6.24, -6.19, 31.54], [-6.24, -0.03, 31.27], [-4.54, -3.2, 31.52], [-7.94, -3.2, 31.52], [-2.69, -4.07, 30.77], [-6.24, -4.21, 30.83], [-1.01, -1.13, 30.84], [-4.38, -1.13, 30.84], [-2.69, -2.09, 29.83]], "relaxed_positions_A": [[-4.43, -4.37, 7.3], [-4.44, -0.36, 8.68], [-4.43, -4.76, 8.8], [-6.21, -4.74, 9.41], [-4.44, -2.87, 9.54], [-4.44, -1.34, 10.1], [-6.21, -1.04, 10.56], [-4.44, -5.43, 11.04], [-6.21, -5.11, 11.49], [-6.21, -3.58, 12.02], [-4.44, -1.72, 12.19], [-6.21, -1.68, 12.79], [-6.21, -6.1, 12.92], [-4.44, -4.3, 14.29], [-6.21, -2.1, 14.3], [-4.44, -0.3, 15.67], [-4.44, -4.69, 15.82], [-6.21, -4.69, 16.42], [-4.44, -2.82, 16.57], [-4.44, -1.27, 17.1], [-6.21, -0.96, 17.57], [-4.44, -5.4, 18.02], [-6.21, -5.09, 18.49], [-6.21, -3.54, 19.02], [-4.44, -1.67, 19.17], [-6.21, -1.67, 19.77], [-6.21, -6.06, 19.92], [-4.44, -4.26, 21.29], [-6.21, -2.06, 21.3], [-4.42, -0.24, 22.69], [-4.44, -4.62, 22.8], [-6.22, -4.62, 23.42], [-4.44, -2.75, 23.56], [-4.45, -1.22, 24.09], [-6.22, -0.91, 24.56], [-4.44, -5.32, 25.03], [-6.22, -4.99, 25.46], [-6.22, -3.47, 26.03], [-4.44, -1.59, 26.17], [-6.23, -1.57, 26.78], [-6.22, -5.99, 26.92], [-6.23, -2.0, 28.28], [-7.98, -4.37, 7.3], [-0.89, -0.36, 8.68], [-7.98, -4.76, 8.8], [-9.76, -4.74, 9.41], [-7.99, -2.87, 9.54], [-0.89, -1.34, 10.1], [-2.66, -1.04, 10.56], [-7.99, -5.43, 11.04], [-9.76, -5.11, 11.49], [-2.66, -3.58, 12.02], [-7.99, -1.72, 12.19], [-2.66, -1.68, 12.79], [-9.76, -6.1, 12.92], [-7.99, -4.3, 14.29], [-2.66, -2.1, 14.3], [-0.89, -0.3, 15.67], [-7.99, -4.69, 15.82], [-9.76, -4.69, 16.42], [-7.99, -2.82, 16.57], [-0.89, -1.27, 17.1], [-2.66, -0.96, 17.57], [-7.99, -5.4, 18.02], [-9.76, -5.09, 18.49], [-2.66, -3.54, 19.02], [-7.99, -1.67, 19.17], [-2.66, -1.67, 19.77], [-9.76, -6.06, 19.92], [-7.99, -4.26, 21.29], [-2.66, -2.06, 21.3], [-0.92, -0.24, 22.69], [-7.99, -4.62, 22.8], [-2.67, -4.63, 23.4], [-8.0, -2.75, 23.56], [-0.89, -1.22, 24.09], [-2.67, -0.92, 24.62], [-7.99, -5.32, 25.03], [-9.76, -5.0, 25.49], [-2.67, -3.47, 26.02], [-0.9, -1.59, 26.17], [-2.68, -1.53, 26.71], [-9.77, -5.98, 26.92], [-2.68, -1.99, 28.29], [-2.59, -1.96, 50.28], [-6.34, -1.96, 50.28], [-4.47, -5.28, 50.28], [-9.77, -6.19, 50.2], [-6.26, -6.2, 50.21], [-8.01, -3.08, 50.21], [-4.47, -3.08, 50.19], [-6.24, -6.21, 48.1], [-9.79, -6.21, 48.1], [-4.47, -3.09, 48.03], [-8.02, -3.09, 48.11], [-2.69, -4.14, 47.42], [-6.24, -4.14, 47.42], [-0.92, -1.01, 47.39], [-4.47, -1.01, 47.41], [-6.24, -4.15, 45.31], [-2.69, -4.15, 45.31], [-4.47, -1.02, 45.31], [-0.92, -1.02, 45.31], [-2.69, -2.07, 44.65], [-6.24, -2.07, 44.65], [-4.47, -5.19, 44.65], [-8.01, -5.19, 44.65], [-6.24, -2.06, 42.54], [-2.69, -2.06, 42.54], [-8.01, -5.19, 42.54], [-4.47, -5.19, 42.54], [-2.69, 0.02, 41.88], [-6.24, 0.02, 41.88], [-4.47, -3.11, 41.88], [-8.01, -3.11, 41.88], [-9.79, -6.23, 39.77], [-6.24, -6.23, 39.77], [-8.01, -3.1, 39.77], [-4.47, -3.1, 39.77], [-6.24, -4.15, 39.11], [-2.69, -4.15, 39.11], [-4.47, -1.03, 39.11], [-0.92, -1.03, 39.11], [-2.69, -4.15, 37.0], [-6.24, -4.15, 37.0], [-0.92, -1.02, 37.0], [-4.47, -1.02, 37.0], [-6.24, -2.07, 36.34], [-2.69, -2.07, 36.34], [-8.01, -5.19, 36.34], [-4.47, -5.19, 36.34], [-2.69, -2.08, 34.23], [-6.24, -2.07, 34.22], [-4.46, -5.2, 34.22], [-8.02, -5.2, 34.22], [-6.24, 0.01, 33.48], [-2.69, 0.01, 33.62], [-8.01, -3.12, 33.61], [-4.47, -3.12, 33.61], [-6.24, -6.21, 31.51], [-6.24, -0.01, 31.31], [-4.5, -3.16, 31.5], [-7.98, -3.16, 31.5], [-2.69, -4.06, 30.74], [-6.24, -4.18, 30.89], [-1.0, -1.09, 30.79], [-4.38, -1.1, 30.79], [-2.69, -2.09, 29.84]], "largest_force_eV_per_A": 0.051}, "notes_on_the_results": {"warnings": ["The slab of BeS carries a field, by which its levels are put 0.42 eV higher at the interface than in its middle. The values are less sure for that.", "In the slab of BeS, the elements' potentials have shifted from the bulk's by amounts that differ by 0.33 eV, and their mean places its edges.", "BeS's bare levels, and so the dipole, are those of its partly filled plane, and may be far from a real surface's. So may the line-up, where the crystals hardly bond.", "The joined cell has next to no gap in r²SCAN, so the offsets depend on how the states there are filled.", "The joined cell has rearranged, moving an atom of Be in BeS by 2.4 Å, and another search could end elsewhere.", "Alone, the slab of BeS has rearranged, moving an atom of Be by 2.7 Å, much as in the joined cell. Its bare levels are that slab's, and the work is measured against it."]}, "run_times": ["structure search with the learned potential PET-MAD and D3 (148 atoms): 357 s on 16 vCPUs (AMD EPYC).", "r²SCAN+rVV10 potentials and edges of a bulk crystal in our DFT code, 2 runs (2 to 14 atoms): 4 to 6 s each on 16 vCPUs (AMD EPYC).", "HSE06 band edges of a bulk crystal in our DFT code, 2 runs (2 to 14 atoms): 6 to 11 s each on 16 vCPUs (AMD EPYC).", "r²SCAN+rVV10 relaxation of a slab in our DFT code, 5 runs (64 to 148 atoms): 74 to 532 s each on 16 vCPUs (AMD EPYC, Intel Xeon).", "r²SCAN+rVV10 single point of a slab in our DFT code, 5 runs (64 to 148 atoms): 28 to 283 s each on 16 vCPUs (Intel Xeon)."]}